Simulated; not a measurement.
{"material": "amorphous Si₇₉Al₂₁ oxide", "family": "silicate, aluminate and oxynitride glasses", "design": {"Al": 21, "Mg": 0, "Sr": 0, "La": 0, "Y": 0, "Sc": 0, "Ta": 0, "Ti": 0, "nitrogen": 0}, "nominal_atomic_percent": {"Si": 27.29, "Al": 7.25, "O": 65.46}, "method": "One small cell of this glass, which a learned potential quenched from the melt. r²SCAN in the DFT code relaxed the atoms without spin, in a cell whose volume the potential had set, and HSE06 was run on the result. A gap lies between a cell's highest filled and lowest empty levels at Γ, so tail and defect states count. The formation energy is from the elements' crystals and O₂ and N₂ molecules, with no correction. The quench is many orders of magnitude faster than any real melt's, and the glass has no hydrogen or pores, so a deposited film may be denser or lighter. This composition may crystallise or unmix when it is really melted.", "check_against_measurements": "None of these values has been checked against measurements.", "atoms_in_the_cell": {"Al": 6, "O": 53, "Si": 22}, "shows_crystalline_order": false, "formation_energy_ev_per_atom": -2.915, "r2scan_gap_ev": 4.701, "hse06_gap_ev": 5.811, "relaxation": {"converged": true, "steps": 9, "energy_change_ev": -0.105, "largest_force_left_ev_per_angstrom": 0.015}, "structure_from_the_learned_potential": {"cubic_cell_side_angstrom": 10.588, "positions_angstrom": {"Al": [[3.743, 3.593, 5.386], [5.466, 0.332, 4.274], [9.236, 10.455, 0.01], [7.917, 9.847, 2.363], [0.471, 9.135, 2.452], [6.528, 1.913, 7.23]], "O": [[3.83, 0.111, 4.738], [4.299, 7.512, 3.637], [3.792, 2.957, 9.317], [4.586, 7.74, 8.697], [1.239, 7.974, 1.432], [9.997, 1.385, 10.432], [7.448, 7.658, 10.051], [3.001, 5.327, 2.638], [1.578, 10.218, 3.229], [8.183, 8.992, 5.447], [4.012, 5.259, 8.256], [7.927, 2.87, 6.968], [10.576, 2.512, 7.187], [7.534, 3.083, 1.937], [9.664, 9.783, 1.595], [5.98, 7.424, 1.631], [3.014, 6.651, 10.417], [2.716, 3.492, 6.797], [2.817, 2.948, 1.249], [5.829, 9.651, 2.987], [8.987, 9.512, 9.168], [4.18, 5.241, 5.01], [9.52, 0.425, 6.211], [6.575, 9.129, 7.989], [9.592, 4.944, 6.989], [0.213, 7.255, 6.475], [7.549, 0.086, 0.692], [8.26, 0.322, 3.737], [7.815, 5.619, 1.028], [5.841, 1.786, 3.464], [2.125, 9.023, 9.768], [5.099, 3.007, 6.906], [8.715, 6.531, 5.114], [9.249, 3.595, 9.163], [5.359, 9.934, 10.142], [1.414, 1.055, 5.459], [2.489, 0.921, 10.078], [1.961, 6.678, 4.569], [1.162, 0.187, 7.898], [6.696, 0.624, 5.812], [1.897, 9.103, 5.565], [9.89, 3.822, 1.004], [1.215, 3.242, 9.87], [8.103, 8.162, 2.925], [5.573, 5.803, 10.217], [5.589, 1.729, 0.773], [6.576, 1.314, 8.902], [8.489, 7.266, 7.717], [3.236, 2.966, 3.859], [5.07, 3.892, 2.121], [3.743, 8.731, 1.36], [3.823, 10.162, 8.099], [10.446, 8.232, 4.054]], "Si": [[0.39, 1.024, 6.705], [7.908, 8.429, 8.689], [3.471, 3.769, 2.479], [6.678, 6.657, 0.429], [4.931, 8.37, 2.409], [8.763, 7.951, 4.343], [3.404, 6.192, 3.981], [1.044, 7.804, 5.219], [9.294, 3.454, 7.525], [8.217, 0.034, 5.324], [2.512, 8.088, 0.472], [8.409, 4.216, 1.331], [2.243, 10.469, 4.679], [4.254, 6.341, 9.408], [5.086, 9.267, 8.678], [10.277, 2.928, 10.224], [6.275, 0.674, 10.353], [9.364, 6.478, 6.632], [2.597, 2.506, 10.311], [5.971, 2.564, 2.102], [3.881, 3.683, 7.887], [2.383, 10.376, 8.912]]}}, "structure_relaxed_by_dft": {"cubic_cell_side_angstrom": 10.588, "positions_angstrom": {"Al": [[3.649, 3.642, 5.374], [5.491, 0.341, 4.259], [9.242, 10.43, 0.001], [7.95, 9.852, 2.365], [0.501, 9.158, 2.469], [6.542, 1.929, 7.249]], "O": [[3.856, 0.151, 4.754], [4.266, 7.539, 3.632], [3.794, 2.959, 9.333], [4.572, 7.734, 8.748], [1.252, 7.982, 1.451], [9.985, 1.369, 10.387], [7.399, 7.664, 10.039], [3.008, 5.345, 2.629], [1.625, 10.223, 3.244], [8.204, 9.003, 5.475], [4.003, 5.254, 8.254], [7.944, 2.881, 6.96], [10.582, 2.505, 7.25], [7.507, 3.059, 1.798], [9.685, 9.792, 1.598], [5.984, 7.404, 1.652], [2.996, 6.626, 10.44], [2.714, 3.5, 6.82], [2.777, 2.96, 1.255], [5.82, 9.649, 2.98], [8.968, 9.5, 9.151], [4.128, 5.269, 5.024], [9.534, 0.445, 6.209], [6.558, 9.115, 7.975], [9.614, 4.946, 6.985], [0.219, 7.272, 6.488], [7.556, 0.078, 0.696], [8.255, 0.313, 3.748], [7.822, 5.609, 0.972], [5.872, 1.801, 3.447], [2.12, 9.007, 9.77], [5.111, 2.998, 6.957], [8.737, 6.541, 5.116], [9.228, 3.603, 9.176], [5.368, 9.919, 10.128], [1.433, 1.064, 5.486], [2.509, 0.901, 10.095], [1.936, 6.691, 4.55], [1.159, 0.193, 7.93], [6.715, 0.639, 5.824], [1.925, 9.116, 5.587], [9.896, 3.798, 0.989], [1.221, 3.212, 9.839], [8.128, 8.178, 2.947], [5.544, 5.779, 10.239], [5.548, 1.682, 0.769], [6.613, 1.31, 8.918], [8.484, 7.241, 7.725], [3.228, 2.983, 3.846], [5.051, 3.884, 2.095], [3.757, 8.718, 1.34], [3.821, 10.15, 8.097], [10.456, 8.282, 4.075]], "Si": [[0.4, 1.029, 6.728], [7.89, 8.415, 8.672], [3.456, 3.79, 2.469], [6.651, 6.652, 0.424], [4.926, 8.369, 2.406], [8.78, 7.971, 4.363], [3.381, 6.217, 3.971], [1.057, 7.828, 5.232], [9.302, 3.461, 7.531], [8.231, 0.043, 5.335], [2.512, 8.074, 0.478], [8.391, 4.183, 1.191], [2.269, 10.48, 4.699], [4.23, 6.32, 9.427], [5.077, 9.248, 8.674], [10.284, 2.905, 10.198], [6.274, 0.65, 10.349], [9.384, 6.481, 6.629], [2.6, 2.494, 10.315], [5.946, 2.555, 2.07], [3.892, 3.675, 7.896], [2.389, 10.362, 8.923]]}}, "run_times": ["a learned potential's quench at 7 K/ps in LAMMPS, 4 melts to a run, 4 runs (400 to 402 atoms): 3,834 to 3,898 s each on 4 vCPUs (AMD EPYC).", "a learned potential's quench of 6 small cells in LAMMPS (81 atoms): 291 s on 4 vCPUs (AMD EPYC).", "r²SCAN relaxation, 6 runs (81 atoms): 17 to 79 s each on 16 vCPUs (AMD EPYC, Intel Xeon).", "r²SCAN single point, 6 runs (81 atoms): 5 to 12 s each on 16 vCPUs (AMD EPYC).", "HSE06 single point, 6 runs (81 atoms): 13 to 28 s each on 16 vCPUs (AMD EPYC, Intel Xeon)."]}